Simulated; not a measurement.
{"series": "added Cl, on bare ZrN(100)", "what_changes": "the coverage", "about": "These values are gathered from the members' own records, and the series may have further members that aren't given here. A pair of members is compared in the methods that have both. The methods disagree on it if two put it in opposite orders, each by more than any stated margin, and it's otherwise too close to tell if one is within that margin. Signs are counted likewise. A percentage is null where the mean size is within the margin. Agreement between methods doesn't show that they're right.", "quantities": [{"quantity": "the mean energy of 1/2 Cl₂(g) → Cl(surface), in eV", "methods_and_checks": ["r²SCAN+rVV10, on the lowest structures that a search on learned potentials and DFT's relaxations found. A mean or a change counts from the starting surface. RPBE and rev-vdW-DF2 are single points on the r²SCAN+rVV10 structures and lattice, and of those only rev-vdW-DF2 has dispersion. The cell keeps the untreated lattice, so a modified layer can be strained. Energies have no zero-point, thermal or spin–orbit terms, and none is a barrier. These values haven't been checked against measurements."], "members": [{"member": "1.2 per nm², or 1/8 for each (1×1) cell of the unreconstructed face", "note": "The added atoms lie on the surface, and break none of its back bonds.", "r²SCAN+rVV10": -3.54, "RPBE": -2.94, "rev-vdW-DF2": -3.15}, {"member": "2.4 per nm², or 1/4 for each (1×1) cell of the unreconstructed face", "note": "The added atoms lie on the surface, and break none of its back bonds.", "r²SCAN+rVV10": -3.44, "RPBE": -2.83, "rev-vdW-DF2": -3.06}, {"member": "4.8 per nm², or 1/2 for each (1×1) cell of the unreconstructed face", "note": "The added atoms lie on the surface, and break none of its back bonds.", "r²SCAN+rVV10": -3.3, "RPBE": -2.66, "rev-vdW-DF2": -2.93}, {"member": "7.2 per nm², or 3/4 for each (1×1) cell of the unreconstructed face", "note": "The added atoms lie on the surface, and break none of its back bonds.", "r²SCAN+rVV10": -3.09, "RPBE": -2.36, "rev-vdW-DF2": -2.74}, {"member": "9.5 per nm², or 1 for each (1×1) cell of the unreconstructed face", "note": "The added atoms lie on the surface, and break none of its back bonds.", "r²SCAN+rVV10": -2.95, "RPBE": -2.16, "rev-vdW-DF2": -2.62}, {"member": "14.3 per nm², or 3/2 for each (1×1) cell of the unreconstructed face", "note": "Back bonds broken in the cell: 10. Added atoms that lie beneath a neighbour: 5. Atoms other than H, N, O, S and halogens that lie over 1.2 Å from the starting places that they best match: 2 Zr (up to 6.4 Å; 2 lifted by over 1.5 Å, and at most 4.4). Its own record lists a doubt.", "r²SCAN+rVV10": -2.47, "RPBE": -1.89, "rev-vdW-DF2": -2.14}, {"member": "19.1 per nm², or 2 for each (1×1) cell of the unreconstructed face", "note": "Back bonds broken in the cell: 32. Added atoms that lie beneath a neighbour: 8. Atoms other than H, N, O, S and halogens that lie over 1.2 Å from the starting places that they best match: 16 Zr (up to 3.3 Å; 16 lifted by over 1.5 Å, and at most 2.9). With so many moved, another matching of the atoms could give far fewer broken and new bonds. The added atoms have parted a group of 32 of its own atoms from the rest, so which atom came from where is unsure. Its own record lists a doubt.", "r²SCAN+rVV10": -2.5, "RPBE": -1.74, "rev-vdW-DF2": -2.12}], "agreement": {"margin": 0.03, "all methods": {"on_each_member's_sign": {"agree": 7, "disagree": 0}, "on_each_pair's_order": {"agree": 20, "disagree": 0, "too_close_to_tell": 1}}, "RPBE against r²SCAN+rVV10": {"on_each_member's_sign": {"agree": 7, "disagree": 0}, "on_each_pair's_order": {"agree": 20, "disagree": 0, "too_close_to_tell": 1}, "mean_difference": 0.673, "mean_absolute_difference_as_percent_of_the_mean_size": 22.1, "mean_absolute_difference_in_changes_between_members_as_percent_of_their_mean_size": 19.7}, "rev-vdW-DF2 against r²SCAN+rVV10": {"on_each_member's_sign": {"agree": 7, "disagree": 0}, "on_each_pair's_order": {"agree": 20, "disagree": 0, "too_close_to_tell": 1}, "mean_difference": 0.361, "mean_absolute_difference_as_percent_of_the_mean_size": 11.9, "mean_absolute_difference_in_changes_between_members_as_percent_of_their_mean_size": 5.7}}}, {"quantity": "the change of the work function, in eV", "methods_and_checks": [{"for": ["1.2 per nm², or 1/8 for each (1×1) cell of the unreconstructed face", "2.4 per nm², or 1/4 for each (1×1) cell of the unreconstructed face", "4.8 per nm², or 1/2 for each (1×1) cell of the unreconstructed face", "7.2 per nm², or 3/4 for each (1×1) cell of the unreconstructed face", "9.5 per nm², or 1 for each (1×1) cell of the unreconstructed face"], "about": "r²SCAN+rVV10, on the lowest structures that a search on learned potentials and DFT's relaxations found. A mean or a change counts from the starting surface. RPBE and rev-vdW-DF2 are single points on the r²SCAN+rVV10 structures and lattice, and of those only rev-vdW-DF2 has dispersion. The cell keeps the untreated lattice, so a modified layer can be strained. Energies have no zero-point, thermal or spin–orbit terms, and none is a barrier. These values haven't been checked against measurements."}, {"for": ["14.3 per nm², or 3/2 for each (1×1) cell of the unreconstructed face", "19.1 per nm², or 2 for each (1×1) cell of the unreconstructed face"], "about": "r²SCAN+rVV10, on the lowest structures that a search on learned potentials and DFT's relaxations found. A mean or a change counts from the starting surface. RPBE and rev-vdW-DF2 are single points on the r²SCAN+rVV10 structures and lattice, and of those only rev-vdW-DF2 has dispersion. The cell keeps the untreated lattice, so a modified layer can be strained. Energies have no zero-point, thermal or spin–orbit terms, and none is a barrier. These values haven't been checked against measurements. A rebuilt layer's shift of levels depends on the structure that its search ended in, which all the methods share. In 76 such layers a second search moved it by a mean 22% (0.24 eV) in r²SCAN+rVV10, and by up to 2 eV, with a change of sign. It moved 78 plain overlayers' shifts by a mean 4%, and seven of those by 0.05 to 0.5 eV."}], "members": [{"member": "1.2 per nm², or 1/8 for each (1×1) cell of the unreconstructed face", "r²SCAN+rVV10": 1.18, "RPBE": 1.24, "rev-vdW-DF2": 1.09}, {"member": "2.4 per nm², or 1/4 for each (1×1) cell of the unreconstructed face", "r²SCAN+rVV10": 2.19, "RPBE": 2.26, "rev-vdW-DF2": 2.03}, {"member": "4.8 per nm², or 1/2 for each (1×1) cell of the unreconstructed face", "r²SCAN+rVV10": 3.29, "RPBE": 3.32, "rev-vdW-DF2": 3.01}, {"member": "7.2 per nm², or 3/4 for each (1×1) cell of the unreconstructed face", "r²SCAN+rVV10": 3.53, "RPBE": 3.52, "rev-vdW-DF2": 3.21}, {"member": "9.5 per nm², or 1 for each (1×1) cell of the unreconstructed face", "r²SCAN+rVV10": 3.68, "RPBE": 3.62, "rev-vdW-DF2": 3.32}, {"member": "14.3 per nm², or 3/2 for each (1×1) cell of the unreconstructed face", "note": "Its own record lists a doubt.", "r²SCAN+rVV10": 2.84, "RPBE": 2.86, "rev-vdW-DF2": 2.56}, {"member": "19.1 per nm², or 2 for each (1×1) cell of the unreconstructed face", "note": "Its own record lists a doubt.", "r²SCAN+rVV10": 2.14, "RPBE": 2.19, "rev-vdW-DF2": 1.91}], "agreement": {"margin": 0.03, "all methods": {"on_each_member's_sign": {"agree": 7, "disagree": 0}, "on_each_pair's_order": {"agree": 21, "disagree": 0}}, "RPBE against r²SCAN+rVV10": {"on_each_member's_sign": {"agree": 7, "disagree": 0}, "on_each_pair's_order": {"agree": 21, "disagree": 0}, "mean_difference": 0.0229, "mean_absolute_difference_as_percent_of_the_mean_size": 1.6, "mean_absolute_difference_in_changes_between_members_as_percent_of_their_mean_size": 4.9}, "rev-vdW-DF2 against r²SCAN+rVV10": {"on_each_member's_sign": {"agree": 7, "disagree": 0}, "on_each_pair's_order": {"agree": 21, "disagree": 0}, "mean_difference": -0.246, "mean_absolute_difference_as_percent_of_the_mean_size": 9.1, "mean_absolute_difference_in_changes_between_members_as_percent_of_their_mean_size": 10.4}}}, {"quantity": "the energy to take off ZrCl(g), in eV", "methods_and_checks": ["r²SCAN+rVV10. Each value is one local removal from the lowest structure that a search found, with ligands from within 5 Å. What stays behind was only relaxed, so a value is an upper bound, and can jump by several eV between members with the atom that was within reach and how well its hole heals. All the methods share those structures, so their agreement doesn't make such a jump a trend in etching. None has been checked against a measurement. RPBE and rev-vdW-DF2 are single points on the r²SCAN+rVV10 structures and lattice, and of those only rev-vdW-DF2 has dispersion. The cell keeps the untreated lattice, so a modified layer can be strained. Energies have no zero-point, thermal or spin–orbit terms, and none is a barrier."], "members": [{"member": "1.2 per nm², or 1/8 for each (1×1) cell of the unreconstructed face", "note": "Bonds cut: 5 Zr–N. It had 1 of its 1 ligand already.", "r²SCAN+rVV10": 8.7, "RPBE": 7.66, "rev-vdW-DF2": 8.99}, {"member": "2.4 per nm², or 1/4 for each (1×1) cell of the unreconstructed face", "note": "Bonds cut: 5 Zr–N. It had 1 of its 1 ligand already.", "r²SCAN+rVV10": 8.48, "RPBE": 7.42, "rev-vdW-DF2": 8.8}, {"member": "4.8 per nm², or 1/2 for each (1×1) cell of the unreconstructed face", "note": "Bonds cut: 5 Zr–N. It had 1 of its 1 ligand already.", "r²SCAN+rVV10": 8.25, "RPBE": 7.02, "rev-vdW-DF2": 8.6}, {"member": "7.2 per nm², or 3/4 for each (1×1) cell of the unreconstructed face", "note": "Bonds cut: 5 Zr–N. It had 1 of its 1 ligand already.", "r²SCAN+rVV10": 7.91, "RPBE": 6.38, "rev-vdW-DF2": 8.28}, {"member": "9.5 per nm², or 1 for each (1×1) cell of the unreconstructed face", "note": "Bonds cut: 5 Zr–N. It had 1 of its 1 ligand already.", "r²SCAN+rVV10": 7.74, "RPBE": 6.04, "rev-vdW-DF2": 8.15}], "agreement": {"margin": 0.03, "all methods": {"on_each_member's_sign": {"agree": 5, "disagree": 0}, "on_each_pair's_order": {"agree": 10, "disagree": 0}}, "RPBE against r²SCAN+rVV10": {"on_each_member's_sign": {"agree": 5, "disagree": 0}, "on_each_pair's_order": {"agree": 10, "disagree": 0}, "mean_difference": -1.31, "mean_absolute_difference_as_percent_of_the_mean_size": 16.0, "mean_absolute_difference_in_changes_between_members_as_percent_of_their_mean_size": 71.9}, "rev-vdW-DF2 against r²SCAN+rVV10": {"on_each_member's_sign": {"agree": 5, "disagree": 0}, "on_each_pair's_order": {"agree": 10, "disagree": 0}, "mean_difference": 0.348, "mean_absolute_difference_as_percent_of_the_mean_size": 4.2, "mean_absolute_difference_in_changes_between_members_as_percent_of_their_mean_size": 11.6}}}, {"quantity": "the energy to take off ZrCl₄(g), in eV", "methods_and_checks": ["r²SCAN+rVV10. Each value is one local removal from the lowest structure that a search found, with ligands from within 5 Å. What stays behind was only relaxed, so a value is an upper bound, and can jump by several eV between members with the atom that was within reach and how well its hole heals. All the methods share those structures, so their agreement doesn't make such a jump a trend in etching. None has been checked against a measurement. RPBE and rev-vdW-DF2 are single points on the r²SCAN+rVV10 structures and lattice, and of those only rev-vdW-DF2 has dispersion. The cell keeps the untreated lattice, so a modified layer can be strained. Energies have no zero-point, thermal or spin–orbit terms, and none is a barrier."], "members": [{"member": "4.8 per nm², or 1/2 for each (1×1) cell of the unreconstructed face", "note": "Bonds cut: 5 Zr–N and 4 Zr–Cl. It had none of its 4 ligands, and took 4 from other atoms.", "r²SCAN+rVV10": 6.45, "RPBE": 4.15, "rev-vdW-DF2": 5.91}, {"member": "7.2 per nm², or 3/4 for each (1×1) cell of the unreconstructed face", "note": "Bonds cut: 5 Zr–N and 3 Zr–Cl. It had 1 of its 4 ligands, and took 3 from other atoms.", "r²SCAN+rVV10": 4.88, "RPBE": 1.86, "rev-vdW-DF2": 4.47}, {"member": "9.5 per nm², or 1 for each (1×1) cell of the unreconstructed face", "note": "Bonds cut: 5 Zr–N and 4 Zr–Cl. It had 1 of its 4 ligands, and took 3 from other atoms.", "r²SCAN+rVV10": 4.0, "RPBE": 0.55, "rev-vdW-DF2": 3.67}, {"member": "14.3 per nm², or 3/2 for each (1×1) cell of the unreconstructed face", "note": "Bonds cut: 4 Zr–Cl. It had 4 of its 4 ligands, but by the net change it left 1 of those behind, and took 1 from other atoms. Its own record lists a doubt.", "r²SCAN+rVV10": 1.8, "RPBE": -0.33, "rev-vdW-DF2": 1.54}, {"member": "19.1 per nm², or 2 for each (1×1) cell of the unreconstructed face", "note": "Bonds cut: 9 Zr–Cl and 4 Zr–N. It had 3 of its 4 ligands, and took 1 from other atoms. Its own record lists a doubt.", "r²SCAN+rVV10": 8.31, "RPBE": 4.19, "rev-vdW-DF2": 7.55}], "agreement": {"margin": 0.03, "all methods": {"on_each_member's_sign": {"agree": 4, "disagree": 1}, "on_each_pair's_order": {"agree": 10, "disagree": 0}}, "RPBE against r²SCAN+rVV10": {"on_each_member's_sign": {"agree": 4, "disagree": 1}, "on_each_pair's_order": {"agree": 10, "disagree": 0}, "mean_difference": -3.0, "mean_absolute_difference_as_percent_of_the_mean_size": 59.0, "mean_absolute_difference_in_changes_between_members_as_percent_of_their_mean_size": 33.2}, "rev-vdW-DF2 against r²SCAN+rVV10": {"on_each_member's_sign": {"agree": 5, "disagree": 0}, "on_each_pair's_order": {"agree": 10, "disagree": 0}, "mean_difference": -0.46, "mean_absolute_difference_as_percent_of_the_mean_size": 9.0, "mean_absolute_difference_in_changes_between_members_as_percent_of_their_mean_size": 7.8}}}]}